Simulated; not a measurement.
{"material": "Pm-3m LuMg(100) on Cmcm InI(010)", "family": "metals on semiconductors and insulators", "design": {"substrate": "InI", "film": "LuMg", "fit": 1}, "method": "One abrupt interface between two stoichiometric slabs in vacuum, at 0 K, with the film strained to the substrate. Indices are on the axes of each space group's standard setting. Each crystal was relaxed beforehand in r²SCAN+rVV10 in VASP. The learned potential PET-MAD ranked its faces and endings, and with D3 chose the arrangement, and but for magnetic metals and some other magnets set the film's thinning and inner displacements and each slab's far face, which DFT holds as they are. r²SCAN+rVV10 in our DFT code (PAW, 480 eV, dipole correction) relaxed up to 6 Å on each side of the interface, and the same atoms of each slab alone, for up to three pairs of endings. The values are those of the pair with the highest work of separation less the cost of its two cuts, which is the potential's less what the bare slabs gain in DFT. Band edges are those of the unstrained bulk crystals in HSE06, plus any spin–orbit shift from r²SCAN in VASP, lined up by the atoms' potentials in each slab's middle, and followed to the interface along any field there.", "check_against_measurements": {"summary": "The barriers were compared with published measurements on 249 pairs, whatever face was measured and with a pair's two barriers related by its measured gap, and were 0.45 eV off for electrons and 0.53 for holes (root mean square), with the largest misses on wide gaps. Their differences between two substrates under one metal beat predicting none, though for electrons only narrowly without the gaps of over 5 eV, but those between two metals on one substrate didn't: they were 0.44 eV off against 0.38, though 70% of those measured at 0.2 eV or more had the right sign. The works were compared with those of 62 pairs, mostly from liquid drops on ceramics or glass and then raised by 28% (the median by which the solid metals' calculated surface energies exceed their liquids' measured surface tensions), and were 0.76 J/m² too high on average, most of all on nitrides, SiC and diamond, and their differences were worse than predicting none (1.04 against 0.54 J/m²). The dipole is unchecked. Where two metals' barriers were calculated to differ by 0.65 eV or more, the measured difference was typically a third of that, so a ranking of metals is the calculation's, and may not hold in real contacts. The 25 electron barriers that were calculated at 0.6 eV or less, with 1.5 eV or more for holes, were 0.5 eV too low on average. About a fifth of the library was added after this comparison: most of its magnets, ordered alloys and semimetals, every crystal of over 24 atoms, and those with Pr, Nd or a noble gas. Eleven electron barriers with those metals, seven of them Cr's, were then 0.77 eV off, or 0.43 without Cr on BN, which was 2.2 eV too low. Three more were stopped unfinished.", "properties": {"electron barrier": {"bar": "missed, with an error in a change of substrate of 0.63 eV, against a bar of 0.40 and 1.31 for predicting no change", "least_change_taken_as_resolved": "0.65 eV"}, "hole barrier": {"bar": "missed, with an error in a change of substrate of 0.80 eV, against a bar of 0.40 and 1.71 for predicting no change", "least_change_taken_as_resolved": "0.8 eV"}}, "failed": {"a barrier's change between two metals on one substrate": "an error of 0.44 eV, against a bar of 0.40 and 0.38 for predicting no change", "work of separation": "an error in a change of 1.04 J/m², against a bar of 0.45 and 0.54 for predicting no change"}}, "known_limit": "Against measurements of liquid metals on crystals with a gap, this method's works of separation did worse than predicting no change. They are those of ideal, clean faces, and can be many times the measured ones, above all on diamond, SiC and nitrides. Where our DFT code holds a lanthanide's 4f shell in the core, it uses pslibrary's PAW files with an added f projector. That projector was set by agreement with VASP, so a repeat in VASP isn't wholly independent. Our DFT code often warns that a k-mesh, which is shifted off Γ, lacks the crystal's symmetry. For 107 bulk crystals with that warning, the HSE06 gaps were within 0.1 eV of VASP's. Its effect on the slabs is untested.", "warnings": ["The 4f electrons of Lu are held in the core, as for a trivalent atom, by pslibrary's PAW files with an added f projector that was set by agreement with VASP.", "Nothing tests how far the two crystals would react in time, or whether this interface could be grown. Other faces, endings or oxygen contents can give very different values."], "caution": "Some of these results are doubtful; see the notes after them.", "substrate": {"formula": "InI", "space_group": "Cmcm", "lattice_lengths_A": [4.852, 12.628, 4.711], "face": "(010)", "cells_in_the_ending": 1, "outer_planes_before_relaxing": "In, I at 0.6 Å", "on_the_relaxed_bare_face": "each element's outermost atom lies at a depth of 0.0 Å for In and 0.6 Å for I", "hse06_gap_eV": 1.42, "r2scan_rvv10_gap_without_spin_orbit_coupling_eV": 1.26, "spin_orbit_coupling_included": true, "bare_ionisation_energy_eV": 4.67, "bare_electron_affinity_eV": 3.25}, "film": {"formula": "LuMg", "space_group": "Pm-3m", "lattice_lengths_A": [3.71, 3.71, 3.71], "face": "(100)", "cells_in_the_ending": 1, "outer_planes_before_relaxing": "Lu, Mg at 1.9 Å", "on_the_relaxed_bare_face": "each element's outermost atom lies at a depth of 0.0 Å for Lu and 1.8 Å for Mg", "note": "The lattice lengths are the unstrained crystal's, and the bare levels the strained film's.", "bare_work_function_eV": 3.24}, "fit": "8 cells of LuMg(100) on 5 of InI(010), with [01-1] along [10-2], in 114.3 Å² and 144 atoms; the film is strained by +3.4% and +0.4% in the plane and −1.8% along its normal", "values": {"electron_barrier_eV": 0.13, "hole_barrier_eV": 1.28, "work_of_separation_J_per_m2": 1.53, "shortest_distance_across_A": 2.88, "interface_dipole_eV": -0.15}, "standard_errors": {}, "definitions": {"electron_barrier_eV": "The substrate's conduction edge less the Fermi level.", "hole_barrier_eV": "The Fermi level less the substrate's valence edge.", "work_of_separation_J_per_m2": "The energy to part the interface into two relaxed slabs, with the film still strained.", "shortest_distance_across_A": "The shortest distance between an atom of the substrate and one of the film.", "interface_dipole_eV": "How far joining raises the film's levels against the substrate's, from where a common vacuum level puts them."}, "search": ["the learned potential PET-MAD, with D3's dispersion, relaxed 32 placings of 2 pairs of endings, and has a work of separation of 1.66 J/m² for this one", "InI ends, before relaxing and in one cell of its face, in In, I at 0.6 Å", "LuMg ends, before relaxing and in one cell of its face, in Lu, Mg at 1.9 Å"], "other_endings": ["in the same DFT with LuMg ending in Mg, Lu at 1.9 Å, which ranks 0.87 J/m² behind: electron barrier 0.42 eV, hole barrier 1.00 eV, dipole −0.09 eV and work of separation 0.65 J/m², with a bare work function of 3.58 eV for LuMg and Lu–In nearest across (its joined cell's furthest atom, of In, moved 1.95 Å; less sure, for a rearranged joined cell and the start of a reaction or of mixing)"], "bonding": "shortest distance across 2.88 Å (Lu–In, the film's atom first); contacts within 1.17 times their covalent radii and 0.7 Å of both atoms' shortest: Lu–In 17.5 per nm² at 2.88–3.53 Å, Lu–I 10.5 per nm² at 3.02–3.26 Å, Mg–In 1.7 per nm² at 3.02–3.08 Å", "structure": {"cell_A": [[-9.422, 4.852, 0.0], [-4.711, -9.704, 0.0], [0.0, 0.0, 50.4]], "symbols": "In I I In In I I In In I I In In I I In In I I In In I I In In I I In In I I In In I I In In I I In In I I In In I I In In I I In In I I In In I I In In I I In In I I In In I I In In I I In In I I In Mg Lu Mg Lu Mg Lu Mg Lu Mg Lu Mg Lu Mg Lu Mg Lu Mg Lu Mg Lu Mg Lu Mg Lu Mg Lu Mg Lu Mg Lu Mg Lu Mg Lu Mg Lu Mg Lu Mg Lu Mg Lu Mg Lu Mg Lu Mg Lu Mg Lu Mg Lu Mg Lu Mg Lu Mg Lu Mg Lu Mg Lu Mg Lu", "substrate_atoms": 80, "positions_from_the_learned_potential_A": [[-8.24, -0.0, 6.58], [-5.88, -2.42, 7.15], [-8.24, -4.85, 9.79], [-5.9, -2.44, 10.37], [-8.24, -2.43, 12.88], [-5.89, -0.0, 13.47], [-8.24, -2.43, 16.09], [-5.89, -4.85, 16.68], [-8.24, -0.0, 19.2], [-5.89, -2.43, 19.79], [-8.24, -4.85, 22.41], [-5.89, -2.43, 22.99], [-8.22, -2.46, 25.33], [-5.89, 0.01, 26.28], [-8.81, -3.17, 28.75], [-5.38, -3.71, 29.72], [-12.95, -4.85, 6.58], [-5.88, 2.43, 7.15], [-8.24, 0.0, 9.79], [-5.9, 2.42, 10.37], [-8.24, 2.43, 12.88], [-10.6, -4.85, 13.47], [-8.24, 2.43, 16.09], [-5.89, 0.0, 16.68], [-12.96, -4.85, 19.2], [-5.89, 2.43, 19.79], [-8.24, 0.0, 22.41], [-5.89, 2.43, 22.99], [-8.24, 2.43, 25.32], [-10.81, -4.97, 26.15], [-8.95, 3.01, 28.7], [-5.87, 0.03, 29.51], [-3.52, -0.0, 6.58], [-10.59, 2.43, 7.15], [-3.53, -4.85, 9.79], [-1.18, -2.44, 10.37], [-3.53, -2.43, 12.88], [-1.18, -0.0, 13.47], [-3.53, -2.43, 16.09], [-10.6, 0.0, 16.68], [-3.53, -0.0, 19.2], [-10.6, 2.43, 19.79], [-3.53, -4.85, 22.41], [-1.18, -2.43, 22.99], [-3.55, -2.39, 25.32], [-1.4, 0.24, 26.2], [-2.82, -2.99, 28.7], [-9.41, -0.43, 29.36], [-8.24, -4.85, 6.58], [-5.88, -7.27, 7.15], [-3.53, 0.0, 9.79], [-5.9, -7.29, 10.37], [-8.24, -7.28, 12.88], [-5.89, -4.85, 13.47], [-8.24, -7.28, 16.09], [-1.18, 0.0, 16.68], [-8.24, -4.85, 19.2], [-5.89, -7.28, 19.79], [-3.53, 0.0, 22.41], [-5.89, -7.28, 22.99], [-8.27, -7.16, 25.33], [-5.66, -4.73, 26.14], [-7.64, -6.5, 28.76], [-2.36, 0.44, 29.34], [-3.52, -4.85, 6.58], [-10.59, -2.42, 7.15], [-12.95, -4.85, 9.79], [-10.61, -2.44, 10.37], [-12.96, -2.43, 12.88], [-10.6, -0.0, 13.47], [-3.53, -7.28, 16.09], [-10.6, -4.85, 16.68], [-3.53, -4.85, 19.2], [-10.6, -2.43, 19.79], [-12.96, -4.85, 22.41], [-10.6, -2.43, 22.99], [-3.53, -7.25, 25.41], [-10.39, -0.21, 26.18], [-12.95, -2.43, 29.17], [-11.08, -5.98, 29.67], [-9.41, -1.2, 43.82], [-10.58, -3.62, 41.97], [-9.41, -1.2, 40.15], [-10.59, -3.62, 38.37], [-9.41, -1.2, 36.55], [-10.53, -3.6, 34.76], [-9.51, -1.05, 33.02], [-10.66, -3.35, 31.13], [-4.7, -3.63, 43.82], [-5.87, -6.05, 41.97], [-4.7, -3.62, 40.15], [-5.88, -6.05, 38.37], [-4.7, -3.62, 36.55], [-5.93, -6.07, 34.76], [-4.85, -3.71, 32.93], [-5.79, -6.34, 31.14], [-5.87, 0.01, 43.82], [-7.05, -2.41, 41.97], [-5.87, 0.02, 40.15], [-7.05, -2.41, 38.37], [-5.88, 0.02, 36.55], [-7.09, -2.41, 34.77], [-5.87, 0.02, 33.11], [-7.27, -2.13, 31.26], [-11.76, -6.05, 43.82], [-8.23, 1.23, 41.97], [-11.76, -6.05, 40.15], [-8.23, 1.23, 38.37], [-11.76, -6.05, 36.55], [-8.22, 1.28, 34.78], [-11.62, -5.96, 32.93], [-8.1, 1.4, 31.25], [-10.59, 2.44, 43.82], [-11.76, 0.02, 41.97], [-10.58, 2.44, 40.15], [-11.76, 0.02, 38.37], [-10.59, 2.44, 36.55], [-2.41, -4.79, 34.76], [-10.59, 2.44, 32.95], [-2.5, -4.85, 31.12], [-7.05, -8.48, 43.82], [-3.52, -1.2, 41.97], [-7.05, -8.47, 40.15], [-3.52, -1.2, 38.37], [-7.05, -8.47, 36.55], [-3.53, -1.25, 34.78], [-2.25, 1.08, 33.03], [-3.66, -1.36, 31.26], [-8.23, -4.84, 43.82], [-9.41, -7.26, 41.97], [-8.23, -4.84, 40.15], [-9.41, -7.26, 38.37], [-8.23, -4.84, 36.55], [-9.37, -7.25, 34.77], [-8.22, -4.83, 32.87], [-4.48, 2.19, 31.26], [-12.94, -2.41, 43.82], [-14.12, -4.84, 41.97], [-12.94, -2.41, 40.15], [-14.12, -4.84, 38.37], [-12.94, -2.41, 36.55], [-9.35, 4.81, 34.76], [-12.94, -2.42, 33.13], [-13.98, -4.84, 31.12]], "relaxed_positions_A": [[-8.24, -0.0, 6.58], [-5.88, -2.42, 7.15], [-8.24, -4.85, 9.79], [-5.9, -2.44, 10.37], [-8.24, -2.43, 12.88], [-5.89, 0.0, 13.47], [-8.24, -2.43, 16.09], [-5.89, -4.85, 16.68], [-8.24, 0.0, 19.2], [-5.89, -2.43, 19.79], [-8.24, -4.85, 22.41], [-5.89, -2.43, 22.99], [-8.22, -2.48, 25.38], [-5.9, 0.0, 26.28], [-8.75, -3.15, 28.72], [-5.35, -3.7, 30.0], [-12.95, -4.85, 6.58], [-5.88, 2.43, 7.15], [-8.24, 0.0, 9.79], [-5.9, 2.42, 10.37], [-8.24, 2.43, 12.88], [-10.6, -4.85, 13.47], [-8.24, 2.43, 16.09], [-5.89, 0.0, 16.68], [-12.96, -4.85, 19.2], [-5.89, 2.43, 19.79], [-8.24, 0.0, 22.41], [-5.89, 2.43, 22.99], [-8.22, 2.43, 25.39], [-10.75, -4.94, 26.04], [-8.9, 3.0, 28.63], [-5.88, 0.05, 29.51], [-3.52, -0.0, 6.58], [-10.59, 2.43, 7.15], [-3.53, -4.85, 9.79], [-1.18, -2.44, 10.37], [-3.53, -2.43, 12.88], [-1.18, 0.0, 13.47], [-3.53, -2.43, 16.09], [-10.6, 0.0, 16.68], [-3.53, 0.0, 19.2], [-10.6, 2.43, 19.79], [-3.53, -4.85, 22.41], [-1.18, -2.43, 22.99], [-3.55, -2.37, 25.39], [-1.38, 0.21, 26.13], [-2.89, -2.98, 28.63], [-9.4, -0.45, 29.44], [-8.24, -4.85, 6.58], [-5.88, -7.27, 7.15], [-3.53, 0.0, 9.79], [-5.9, -7.29, 10.37], [-8.24, -7.28, 12.88], [-5.89, -4.85, 13.47], [-8.24, -7.28, 16.09], [-1.18, 0.0, 16.68], [-8.24, -4.85, 19.2], [-5.89, -7.28, 19.79], [-3.53, 0.0, 22.41], [-5.89, -7.28, 22.99], [-8.26, -7.15, 25.38], [-5.74, -4.76, 26.03], [-7.68, -6.51, 28.73], [-2.37, 0.48, 29.44], [-3.52, -4.85, 6.58], [-10.59, -2.42, 7.15], [-12.95, -4.85, 9.79], [-10.61, -2.44, 10.37], [-12.96, -2.43, 12.88], [-10.6, 0.0, 13.47], [-3.53, -7.28, 16.09], [-10.6, -4.85, 16.68], [-3.53, -4.85, 19.2], [-10.6, -2.43, 19.79], [-12.96, -4.85, 22.41], [-10.6, -2.43, 22.99], [-3.53, -7.25, 25.49], [-10.41, -0.19, 26.12], [-12.94, -2.43, 29.21], [-11.12, -6.01, 29.93], [-9.41, -1.2, 43.9], [-10.58, -3.63, 42.05], [-9.41, -1.2, 40.23], [-10.59, -3.62, 38.45], [-9.41, -1.2, 36.63], [-10.52, -3.59, 34.82], [-9.55, -1.01, 33.05], [-10.62, -3.32, 31.1], [-4.7, -3.63, 43.9], [-5.87, -6.05, 42.05], [-4.7, -3.63, 40.23], [-5.88, -6.05, 38.45], [-4.7, -3.62, 36.63], [-5.94, -6.1, 34.82], [-4.86, -3.72, 32.98], [-5.83, -6.4, 31.11], [-5.87, 0.01, 43.9], [-7.05, -2.41, 42.05], [-5.87, 0.01, 40.23], [-7.05, -2.41, 38.45], [-5.88, 0.01, 36.63], [-7.1, -2.42, 34.81], [-5.87, 0.02, 33.18], [-7.3, -2.02, 31.29], [-11.76, -6.05, 43.9], [-8.23, 1.23, 42.05], [-11.76, -6.05, 40.23], [-8.23, 1.23, 38.45], [-11.76, -6.05, 36.63], [-8.21, 1.3, 34.83], [-11.6, -5.95, 32.97], [-8.05, 1.39, 31.27], [-10.59, 2.44, 43.9], [-11.76, 0.01, 42.05], [-10.58, 2.44, 40.23], [-11.76, 0.01, 38.45], [-10.59, 2.44, 36.63], [-2.44, -4.78, 34.84], [-10.6, 2.44, 33.0], [-2.52, -4.8, 31.07], [-7.05, -8.48, 43.9], [-3.52, -1.2, 42.05], [-7.05, -8.48, 40.23], [-3.52, -1.2, 38.45], [-7.05, -8.48, 36.63], [-3.55, -1.27, 34.83], [-2.22, 1.03, 33.06], [-3.73, -1.35, 31.26], [-8.23, -4.84, 43.9], [-9.41, -7.27, 42.05], [-8.23, -4.84, 40.23], [-9.41, -7.26, 38.45], [-8.23, -4.84, 36.63], [-9.36, -7.25, 34.82], [-8.22, -4.83, 32.89], [-4.46, 2.08, 31.3], [-12.94, -2.42, 43.9], [-14.12, -4.84, 42.05], [-12.94, -2.41, 40.23], [-14.12, -4.84, 38.45], [-12.94, -2.41, 36.63], [-9.32, 4.81, 34.83], [-12.93, -2.42, 33.16], [-13.95, -4.89, 31.08]], "largest_force_eV_per_A": 0.04}, "notes_on_the_results": {"warnings": ["The joined cell has rearranged, moving an atom of In in InI by 1.4 Å, and another search could end elsewhere.", "The crystals have begun to react or mix, and the values include that. These atoms have lost at least half of their shortest bonds to their own crystal, and are bonded to the other: 1 In of InI (from I to Lu)."]}, "run_times": ["structure search with the learned potential PET-MAD and D3 (144 atoms): 183 s on 16 vCPUs (AMD EPYC).", "r²SCAN+rVV10 potentials and edges of a bulk crystal in our DFT code (4 atoms): 4 s on 16 vCPUs (AMD EPYC).", "HSE06 band edges of a bulk crystal in our DFT code (4 atoms): 8 s on 16 vCPUs (AMD EPYC).", "r²SCAN+rVV10 relaxation of a slab in our DFT code, 4 runs (64 to 144 atoms): 76 to 5,776 s each on 16 vCPUs (Intel Xeon).", "r²SCAN+rVV10 single point of a slab in our DFT code, 2 runs (144 atoms): 839 to 1,570 s each on 60 vCPUs (AMD EPYC, Intel Xeon).", "r²SCAN+rVV10 relaxation of a slab in our DFT code (80 atoms): 99 s on 16 vCPUs (Intel Xeon).", "r²SCAN+rVV10 single point of a slab in our DFT code (80 atoms): 479 s on 16 vCPUs (Intel Xeon).", "r²SCAN+rVV10 single point of a slab in our DFT code, 2 runs (64 atoms): 325 to 622 s each on 16 vCPUs (Intel Xeon)."]}